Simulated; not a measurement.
{"reaction": "ScBr3 + SiHCl3 → Sc(SiCl3)Br2 + HBr", "what": "Silylation in the gas: the SiCl3 of SiHCl3 takes the place of Br on Sc, and that leaves with its H.", "about": "One reaction of two uncharged molecules in the gas. The first is a precursor for atomic layer or chemical vapour deposition, a fragment of one or the product of its earlier exchanges, and the other a co-reactant, etchant, by-product or radical that it may meet. Such reactions run where doses overlap, and are only analogues of those on a surface. The reaction was listed by rule, so the same pair may react faster in another way, and its molecules may never have been made. Each is taken as a monomer, though some, such as BH3 and many of Al's, dimerise. Formulas show which atoms are joined, and no multiple bonds.", "method": {"program": "PySCF 2.15.1, in Gaussian basis sets with density fitting. Elements beyond Kr have scalar-relativistic core potentials, and lighter ones no relativity.", "search": "The learned potential OrbMol-v2 searched each molecule's shapes, conformers and spins. It sought the path from random guesses with the bonds half made, and by drawing the free molecules together, and followed each saddle down on both sides. Isomers of one complex are taken to interconvert freely.", "structures": "The lowest few forms of each molecule and the lowest path's saddles were relaxed in ωB97X-D3(BJ), in def2-TZVP with def2-SVP on C and H. So were that path's intermediates, and the reactants' complex and the deepest one where the potential binds them by over 34 kJ/mol, in one whole spin. That functional also gave the harmonic vibrations (by finite differences), the dipoles, the Mayer bond orders and the Hirshfeld charges, whose free atoms are spherical, spin-restricted Hartree–Fock ones.", "energies": "Single points on those structures in def2-TZVPD, with no counterpoise correction. ωB97M-V is the main method, and each molecule has the spin that is lowest in it. Open shells are unrestricted, and so is a singlet saddle, pair's complex or molecule with a partly filled d shell, where ωB97X-D3(BJ) finds that lower. Those states were tested for stability only in that functional, from which the others start. The d⁰ molecules of Cr, Ru and Os were tested too, unless a doubt says otherwise, but are taken as open shells only where all four functionals prefer that by 8 kJ/mol or more, since exact exchange favours it. Other singlet molecules are restricted and untested. r²SCAN has no exact exchange, and usually puts barriers too low. Spin–orbit coupling is left out, but for the levels of free O, OH and halogen atoms, which are from separate first-order PBE0 runs in our DFT code.", "CCSD(T)": "On restricted Hartree–Fock orbitals with a frozen core, in def2-TZVPP, plus MP2's change on going to def2-QZVPP. It isn't extrapolated to a complete basis. Transition metals' outer s and p shells, and the d shells of Ga to Br and In to I, are correlated in these valence bases with no counterpoise correction, which overbinds their saddles and complexes (by up to 26 kJ/mol, or 39%, in a few tests in MP2).", "thermal_terms": "Ideal gases at 1 bar, of rigid rotors with unscaled harmonic vibrations, each in one conformer. The entropy of modes under about 100 cm⁻¹ is damped by Grimme's formula. All the methods share these terms.", "rates": "Transition-state theory from the free reactants over each saddle, with Eckart's tunnelling. That is in series with their meeting, as hard spheres 5 Å across, and with the products' parting, by detailed balance with such a meeting (or for a single product, with its falling apart at kT/h). They're forward rates, in the limit of high pressure, with any complex in a steady state. An error of 10 kJ/mol changes one eightfold at 300 °C. The shared entropies' error can be tenfold too, and isn't in the spread."}, "known_errors": ["Against measurements on small molecules, ωB97M-V missed three of our five marks. Its reaction enthalpies are off by 7 kJ/mol on average (8%) in 27 cases with no transition metal, which passed, and by 20 (24%) in 14 with one, which missed. Its 16 rates of abstraction are off threefold on average, which passed. Its 12 other rates are off twentyfold, and their changes between like cases by 106%, which missed. The worst are its only two of transition metals: Ti(NMe2)4 with NH3 is ten million times too slow, for no known reason, and Fe(CO)4 with H2, which changes spin, 20,000 times too fast. Its 20 activation energies are off by 7 kJ/mol (42%), which missed. In that order CCSD(T), which lacks that Ti case, is off by 6%, 16%, elevenfold, eightfold and 21%. Four more cases have no calculated rate. Nearly all the rates are of silanes and germanes, and none is of Mo, W, Ru, Rh or Ir, nor of an exchange between centres, a silylation, an addition to an oxo or a transfer of O.", "In 47 random cases with a rate, most of them small, a separate search from other random starts gave one over ten times higher in 1 (2%), by 300,000 times, and over ten times lower in 2.", "DFT refines only the potential's lowest saddle for a stage, unless that fails. "], "molecules": {"ScBr3": {"spin": "singlet", "reacting_bonds": ["Sc–Br 2.41 Å, order 1.12"], "charges_e": ["Sc +0.59"], "dipole_D": 0.01, "symmetry_number": 6}, "SiHCl3": {"spin": "singlet", "reacting_bonds": ["H–Si 1.47 Å, order 0.94"], "dipole_D": 0.83, "symmetry_number": 3}, "Sc(SiCl3)Br2": {"spin": "singlet", "reacting_bonds": ["Sc–Si 2.61 Å, order 0.71"], "charges_e": ["Sc +0.43"], "dipole_D": 1.27, "symmetry_number": 1}, "HBr": {"spin": "singlet", "reacting_bonds": ["H–Br 1.42 Å, order 0.99"], "dipole_D": 0.95, "symmetry_number": 1}}, "reaction_enthalpy_at_298_K_kJ_mol": {"ωB97M-V": 145.9, "PW6B95-D3(BJ)": 141.0, "PBE0-D3(BJ)": 140.4, "r²SCAN-D4": 148.8, "CCSD(T)": 148.4, "range": "8.4 kJ/mol, 6% of their mean size", "signs": "agree"}, "of_which_zero_point_kJ_mol": -8.3, "reaction_entropy_at_298_K_J_mol_K": -5.5, "ωB97M-V_reaction_free_energy_at_1_bar_kJ_mol": {"100 °C": 148.6, "200 °C": 149.9, "300 °C": 151.2, "400 °C": 152.4}, "paths": [{"whole_spin": "singlet", "tries": 64, "path": "The lowest found. A lower one may exist.", "stages": [{"no_barrier": "On the potential the free products can fall together into the reactants' complex with no barrier. ωB97X-D3(BJ) single points at 20 places on that approach, from +1 to -231 kJ/mol over those molecules in their lowest spins, show none over 4 kJ/mol, though one between two of them wouldn't show, and that functional and basis tend to bind more than ωB97M-V does."}], "lowest_complexes_found": [{"what": "the reactants' complex", "enthalpy_over_the_free_reactants_at_298_K_kJ_mol": {"ωB97M-V": -60.0, "PW6B95-D3(BJ)": -62.0, "PBE0-D3(BJ)": -60.9, "r²SCAN-D4": -57.7, "range": "4.3 kJ/mol, 7% of their mean size", "signs": "agree"}, "entropy_at_298_K_J_mol_K": -156.3, "parting": ["Sc–Br 2.44 Å, order 1.01", "H–Si 1.46 Å, order 0.95"], "forming": ["Sc–Si 3.71 Å, order 0.00", "H–Br 3.14 Å, order 0.00"], "other_bonds_between_the_two": ["Sc–Cl 2.59 Å, order 0.39"], "charge_on_the_first_reactants_atoms_e": -0.29}]}], "rates": {"no_saddle": "The methods enter only by the reaction's free energy, so their agreement says nothing of the rate's error.", "°C": [100, 200, 300, 400], "log10_rate_constant_cm3_per_molecule_and_s": {"ωB97M-V": [-30.4, -26.1, -23.2, -21.3], "PW6B95-D3(BJ)": [-29.7, -25.5, -22.8, -20.9], "PBE0-D3(BJ)": [-29.6, -25.5, -22.8, -20.8], "r²SCAN-D4": [-30.8, -26.4, -23.5, -21.5], "CCSD(T)": [-30.7, -26.3, -23.5, -21.5], "range": [1.2, 0.9, 0.7, 0.7]}, "ωB97M-V_log10_chance_per_collision": [-20.7, -16.5, -13.7, -11.8], "ωB97M-V_limited_at_300_°C_by": "the products' parting, so this is only a ceiling, and the need to line up can make the real rate far lower"}, "notes_on_the_results": {"doubts": ["In the product an atom bridges the metal and a Si (Si–Cl 2.33 Å, order 0.65), which its formula doesn't show."]}, "run_times": ["search over shapes, conformers and spins, with the learned potential OrbMol-v2, 4 runs (2 to 7 atoms): 14 to 17 s each on 4 vCPUs (AMD EPYC, Intel Xeon).", "ωB97X-D3(BJ) relaxations and vibrations, and single points in four functionals, in PySCF, 3 runs (4 to 7 atoms): 83 to 582 s each on 8 vCPUs (AMD EPYC, Intel Xeon).", "ωB97X-D3(BJ) relaxations and vibrations, and single points in four functionals, in PySCF (2 atoms): 10 s on 4 vCPUs (AMD EPYC).", "search for a reaction's path, with the learned potential OrbMol-v2 (9 atoms): 221 s on 16 vCPUs (AMD EPYC).", "ωB97X-D3(BJ) single points along a path, in PySCF (9 atoms): 599 s on 16 vCPUs (Intel Xeon).", "ωB97X-D3(BJ) relaxation of a complex, its vibrations, and single points in four functionals, in PySCF (9 atoms): 1,103 s on 16 vCPUs (AMD EPYC).", "CCSD(T) in a triple-zeta basis, and MP2 in that and a quadruple-zeta one, in PySCF (4 atoms): 346 s on 8 vCPUs (AMD EPYC).", "CCSD(T) in a triple-zeta basis, and MP2 in that and a quadruple-zeta one, in PySCF, 2 runs (2 to 5 atoms): 6 to 143 s each on 4 vCPUs (AMD EPYC).", "CCSD(T) in a triple-zeta basis, and MP2 in that and a quadruple-zeta one, in PySCF (7 atoms): 2,423 s on 16 vCPUs (AMD EPYC)."]}